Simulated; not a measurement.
{"series": "W clusters on α-cristobalite SiO₂(101) with 2.4 OSiMe₃ and 2.4 OH per nm²", "what_changes": "the number of atoms", "about": "These values are gathered from the members' own records, and the series may have further members that aren't given here. A pair of members is compared in the methods that have both. The methods disagree on it if two put it in opposite orders, each by more than any stated margin, and it's otherwise too close to tell if one is within that margin. Signs are counted likewise. A percentage is null where the mean size is within the margin. Agreement between methods doesn't show that they're right.", "quantities": [{"quantity": "heaped less flat, for the whole cluster (positive if flat is lower), in eV", "methods_and_checks": ["Slab DFT in our DFT code, on the lowest flat and heaped clusters that a search with learned potentials and DFT found. Each semilocal method relaxed those, and any hybrid's or VASP's values are single points. A positive binding is a gain. One that breaks or much stretches a bond of the slab counts as reacted, and is used only where no other was found, or where most clusters react. A cluster is heaped if an atom sits on top of others, or stands over 1.2 Å above one and clearly further from the slab, so an upright one counts. Any other is called flat, and can be tilted, puckered or even three-dimensional. Either may be a saddle. This method missed our own marks against measurements. In r²SCAN+rVV10, dimers' binding on metals had a median error of 47% (0.09 eV; always guessing the measured median gives 34%), too strong in 6 of 14, with the right sign in 10 of 11 changes over 0.1 eV. Lone atoms' binding, nearly all on metals, had a median error of 26% (0.53 eV; always guessing the measured median gives 15%), too strong in 21 of 26, with the right sign in 48 of 62 changes over 0.1 eV. Whether the flat cluster of six is the lower gave the observed wetting in 50 of 59 pairs, and wrongly said 'wets' in 9 and 'does not wet' in 0, while guessing that metals alone are wetted gets 50. No nitride, silica or passivated face was among these. The search can miss a form's lowest cluster, and the slab, its mesh or a sheet's cell can be too small. A search of twice the effort from another seed, on 25 random pairs whose surface mostly stays intact, ended over 0.1 eV lower for 8 of 129 structures and as much higher for 1 (by at most 1.2 eV, or 11% of that one's binding against free atoms). It found 6 forms that the first hadn't, and missed 3. With a denser mesh (and a metal one layer thicker) or a wider sheet, the binding per atom of 12 clusters of four against free atoms moved by at most 0.09 eV (2%). Heaped less flat moved by at most 0.11 eV (10% of its mean size), but for one case whose new search missed the lowest heap, by 2.0 eV."], "members": [{"member": "2 atoms", "note": "A reacted structure lies 3.1 eV lower in r²SCAN+rVV10. Its own record lists doubts.", "r²SCAN+rVV10": 0.03, "PBEsol": 0.04, "rev-vdW-DF2": -0.18, "HSE06+D3(BJ)": -0.07}, {"member": "3 atoms", "note": "Its flat form's atoms differ in height by 1.4 Å, so that form isn't a level layer. A reacted structure lies 3.8 eV lower in r²SCAN+rVV10. Its own record lists doubts.", "r²SCAN+rVV10": -0.07, "rev-vdW-DF2": -0.05}, {"member": "4 atoms", "note": "Its flat form's atoms differ in height by 0.9 Å, so that form isn't a level layer. Its heaped form reaches 1.1 Å deeper than the flat one, into the surface or a hollow of it, and so isn't a mound on top. A reacted structure lies 3.5 eV lower in r²SCAN+rVV10. Its own record lists doubts.", "r²SCAN+rVV10": -0.67, "PBEsol": -0.34, "rev-vdW-DF2": -0.48, "HSE06+D3(BJ)": -0.74}], "agreement": {"margin": 0.05, "all methods": {"on_each_member's_sign": {"agree": 1, "disagree": 0, "too_close_to_tell": 2}, "on_each_pair's_order": {"agree": 2, "disagree": 1}}, "rev-vdW-DF2 against r²SCAN+rVV10": {"on_each_member's_sign": {"agree": 1, "disagree": 0, "too_close_to_tell": 2}, "on_each_pair's_order": {"agree": 2, "disagree": 1}, "mean_difference": 0.0, "mean_absolute_difference_as_percent_of_the_mean_size": 54.5, "mean_absolute_difference_in_changes_between_members_as_percent_of_their_mean_size": 57.1}, "PBEsol against r²SCAN+rVV10": {"on_each_member's_sign": {"agree": 1, "disagree": 0, "too_close_to_tell": 1}, "on_each_pair's_order": {"agree": 1, "disagree": 0}, "mean_difference": 0.17, "mean_absolute_difference_as_percent_of_the_mean_size": 48.6, "mean_absolute_difference_in_changes_between_members_as_percent_of_their_mean_size": 45.7}, "HSE06+D3(BJ) against r²SCAN+rVV10": {"on_each_member's_sign": {"agree": 1, "disagree": 0, "too_close_to_tell": 1}, "on_each_pair's_order": {"agree": 1, "disagree": 0}, "mean_difference": -0.085, "mean_absolute_difference_as_percent_of_the_mean_size": 24.3, "mean_absolute_difference_in_changes_between_members_as_percent_of_their_mean_size": 4.3}}}, {"quantity": "binding of the last atom, against a lone adatom, in eV", "methods_and_checks": ["Slab DFT in our DFT code, on the lowest flat and heaped clusters that a search with learned potentials and DFT found. Each semilocal method relaxed those, and any hybrid's or VASP's values are single points. A positive binding is a gain. One that breaks or much stretches a bond of the slab counts as reacted, and is used only where no other was found, or where most clusters react. A cluster is heaped if an atom sits on top of others, or stands over 1.2 Å above one and clearly further from the slab, so an upright one counts. Any other is called flat, and can be tilted, puckered or even three-dimensional. Either may be a saddle. This method missed our own marks against measurements. In r²SCAN+rVV10, dimers' binding on metals had a median error of 47% (0.09 eV; always guessing the measured median gives 34%), too strong in 6 of 14, with the right sign in 10 of 11 changes over 0.1 eV. Lone atoms' binding, nearly all on metals, had a median error of 26% (0.53 eV; always guessing the measured median gives 15%), too strong in 21 of 26, with the right sign in 48 of 62 changes over 0.1 eV. Whether the flat cluster of six is the lower gave the observed wetting in 50 of 59 pairs, and wrongly said 'wets' in 9 and 'does not wet' in 0, while guessing that metals alone are wetted gets 50. No nitride, silica or passivated face was among these. The search can miss a form's lowest cluster, and the slab, its mesh or a sheet's cell can be too small. A search of twice the effort from another seed, on 25 random pairs whose surface mostly stays intact, ended over 0.1 eV lower for 8 of 129 structures and as much higher for 1 (by at most 1.2 eV, or 11% of that one's binding against free atoms). It found 6 forms that the first hadn't, and missed 3. With a denser mesh (and a metal one layer thicker) or a wider sheet, the binding per atom of 12 clusters of four against free atoms moved by at most 0.09 eV (2%). Heaped less flat moved by at most 0.11 eV (10% of its mean size), but for one case whose new search missed the lowest heap, by 2.0 eV."], "members": [{"member": "2 atoms", "note": "A reacted structure lies 3.1 eV lower in r²SCAN+rVV10. Its own record lists doubts.", "r²SCAN+rVV10": 4.07, "PBEsol": 5.97, "rev-vdW-DF2": 5.49, "HSE06+D3(BJ)": 3.65}, {"member": "3 atoms", "note": "Its flat form's atoms differ in height by 1.4 Å, so that form isn't a level layer. A reacted structure lies 3.8 eV lower in r²SCAN+rVV10. Its own record lists doubts.", "r²SCAN+rVV10": 4.35, "rev-vdW-DF2": 5.14}, {"member": "4 atoms", "note": "Its flat form's atoms differ in height by 0.9 Å, so that form isn't a level layer. Its heaped form reaches 1.1 Å deeper than the flat one, into the surface or a hollow of it, and so isn't a mound on top. A reacted structure lies 3.5 eV lower in r²SCAN+rVV10. Its own record lists doubts.", "r²SCAN+rVV10": 5.04, "rev-vdW-DF2": 5.62}, {"member": "5 atoms", "note": "A reacted structure lies 4.2 eV lower in r²SCAN+rVV10. Its own record lists doubts.", "r²SCAN+rVV10": 5.61, "PBEsol": 6.84, "rev-vdW-DF2": 6.17}, {"member": "6 atoms", "note": "In r²SCAN+rVV10 the lone adatom has sunk into the surface, while 3 of the 6 atoms of the cluster that the energies use lie over 1.5 Å higher. So its bindings against lone adatoms include the cost of bringing those up, and don't say how atoms bind when they meet on top of the surface. A reacted structure lies 3.3 eV lower in r²SCAN+rVV10. Its own record lists doubts.", "r²SCAN+rVV10": 5.65, "PBEsol": 6.67, "rev-vdW-DF2": 6.16}], "agreement": {"margin": 0.05, "all methods": {"on_each_member's_sign": {"agree": 5, "disagree": 0}, "on_each_pair's_order": {"agree": 8, "disagree": 1, "too_close_to_tell": 1}}, "rev-vdW-DF2 against r²SCAN+rVV10": {"on_each_member's_sign": {"agree": 5, "disagree": 0}, "on_each_pair's_order": {"agree": 8, "disagree": 1, "too_close_to_tell": 1}, "mean_difference": 0.772, "mean_absolute_difference_as_percent_of_the_mean_size": 15.6, "mean_absolute_difference_in_changes_between_members_as_percent_of_their_mean_size": 46.4}, "PBEsol against r²SCAN+rVV10": {"on_each_member's_sign": {"agree": 3, "disagree": 0}, "on_each_pair's_order": {"agree": 2, "disagree": 0, "too_close_to_tell": 1}, "mean_difference": 1.38, "mean_absolute_difference_as_percent_of_the_mean_size": 27.1, "mean_absolute_difference_in_changes_between_members_as_percent_of_their_mean_size": 55.7}}}, {"quantity": "energy per atom over the bulk metal, in eV", "methods_and_checks": ["Slab DFT in our DFT code, on the lowest flat and heaped clusters that a search with learned potentials and DFT found. Each semilocal method relaxed those, and any hybrid's or VASP's values are single points. A positive binding is a gain. One that breaks or much stretches a bond of the slab counts as reacted, and is used only where no other was found, or where most clusters react. A cluster is heaped if an atom sits on top of others, or stands over 1.2 Å above one and clearly further from the slab, so an upright one counts. Any other is called flat, and can be tilted, puckered or even three-dimensional. Either may be a saddle. This method missed our own marks against measurements. In r²SCAN+rVV10, dimers' binding on metals had a median error of 47% (0.09 eV; always guessing the measured median gives 34%), too strong in 6 of 14, with the right sign in 10 of 11 changes over 0.1 eV. Lone atoms' binding, nearly all on metals, had a median error of 26% (0.53 eV; always guessing the measured median gives 15%), too strong in 21 of 26, with the right sign in 48 of 62 changes over 0.1 eV. Whether the flat cluster of six is the lower gave the observed wetting in 50 of 59 pairs, and wrongly said 'wets' in 9 and 'does not wet' in 0, while guessing that metals alone are wetted gets 50. No nitride, silica or passivated face was among these. The search can miss a form's lowest cluster, and the slab, its mesh or a sheet's cell can be too small. A search of twice the effort from another seed, on 25 random pairs whose surface mostly stays intact, ended over 0.1 eV lower for 8 of 129 structures and as much higher for 1 (by at most 1.2 eV, or 11% of that one's binding against free atoms). It found 6 forms that the first hadn't, and missed 3. With a denser mesh (and a metal one layer thicker) or a wider sheet, the binding per atom of 12 clusters of four against free atoms moved by at most 0.09 eV (2%). Heaped less flat moved by at most 0.11 eV (10% of its mean size), but for one case whose new search missed the lowest heap, by 2.0 eV."], "members": [{"member": "2 atoms", "note": "A reacted structure lies 3.1 eV lower in r²SCAN+rVV10. Its own record lists doubts.", "r²SCAN+rVV10": 5.78, "PBEsol": 5.8, "rev-vdW-DF2": 5.5}, {"member": "3 atoms", "note": "Its flat form's atoms differ in height by 1.4 Å, so that form isn't a level layer. A reacted structure lies 3.8 eV lower in r²SCAN+rVV10. Its own record lists doubts.", "r²SCAN+rVV10": 5.01, "rev-vdW-DF2": 4.7}, {"member": "4 atoms", "note": "Its flat form's atoms differ in height by 0.9 Å, so that form isn't a level layer. Its heaped form reaches 1.1 Å deeper than the flat one, into the surface or a hollow of it, and so isn't a mound on top. A reacted structure lies 3.5 eV lower in r²SCAN+rVV10. Its own record lists doubts.", "r²SCAN+rVV10": 4.45, "PBEsol": 4.37, "rev-vdW-DF2": 4.19}, {"member": "5 atoms", "note": "A reacted structure lies 4.2 eV lower in r²SCAN+rVV10. Its own record lists doubts.", "r²SCAN+rVV10": 4.01, "PBEsol": 3.88, "rev-vdW-DF2": 3.77}, {"member": "6 atoms", "note": "A reacted structure lies 3.3 eV lower in r²SCAN+rVV10. Its own record lists doubts.", "r²SCAN+rVV10": 3.7, "PBEsol": 3.59, "rev-vdW-DF2": 3.49}], "agreement": {"margin": 0.04, "all methods": {"on_each_member's_sign": {"agree": 5, "disagree": 0}, "on_each_pair's_order": {"agree": 10, "disagree": 0}}, "rev-vdW-DF2 against r²SCAN+rVV10": {"on_each_member's_sign": {"agree": 5, "disagree": 0}, "on_each_pair's_order": {"agree": 10, "disagree": 0}, "mean_difference": -0.26, "mean_absolute_difference_as_percent_of_the_mean_size": 5.7, "mean_absolute_difference_in_changes_between_members_as_percent_of_their_mean_size": 4.7}, "PBEsol against r²SCAN+rVV10": {"on_each_member's_sign": {"agree": 4, "disagree": 0}, "on_each_pair's_order": {"agree": 6, "disagree": 0}, "mean_difference": -0.075, "mean_absolute_difference_as_percent_of_the_mean_size": 1.9, "mean_absolute_difference_in_changes_between_members_as_percent_of_their_mean_size": 7.2}}}]}